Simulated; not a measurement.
{"property": "nucleation of a metal on a surface: a small cluster, flat against heaped", "metal": "Ir", "atoms": 5, "substrate": "Mo(110)", "series": ["Ir clusters on Mo(110), by the number of atoms", "Clusters of 5 atoms on Mo(110), by the metal", "Clusters of 5 Ir atoms, by the substrate"], "slab": "The slab was cut from the bulk crystal, and its lowest 48 atoms are held. Its cell has 96 atoms.", "method": "Plane-wave PAW DFT, with a dipole correction, a 3×3 k-mesh and 0.15 eV of Gaussian smearing, from which the energies are extrapolated to none. r²SCAN+rVV10 (cutoff 570 eV) chose the structures. RPBE (420 eV) and PBEsol (420 eV) relaxed those again wherever they give a value, with no wider search. Each of these has its own lattice constant. In the DFT code each final energy had a search for lower electronic states with collinear spins, which doesn't try every magnetic order. There is no spin–orbit, zero-point or thermal term, and no vibrations were calculated. The free atom is in each method's lowest state, which needn't be the real atom's.", "search": "The learned potentials PET-MAD-S v1.6.0 and PET-OMat-S v1.0.0 (with D3) relaxed 216 random, grown and altered starts, and any that split or came within 4.3 Å of its periodic image was dropped. r²SCAN+rVV10 at 450 eV on a 2×2 k-mesh shifted off Γ began to relax 11 of their low structures, and went on with 5, of which 3 had the full settings. A potential also chose some of the relaxations' steps, but every structure here ends on DFT's own forces (at most 0.06 eV/Å, or 0.08 in the other relaxed methods).", "definitions": "A cluster is heaped if an atom sits on top of others, or stands over 1.2 Å above one and clearly further from the slab, so an upright one counts. Any other is called flat, and can be tilted, puckered or even three-dimensional. Either may be a saddle. One under which a bond of the slab has parted counts apart, as reacted. Reactions, alloying and defects weren't searched for. But for their difference, the energies are of the lower of flat and heaped, and a positive binding is a gain.", "known_errors": "This method missed our own marks against measurements. In r²SCAN+rVV10, dimers' binding on metals had a median error of 47% (0.09 eV; always guessing the measured median gives 34%), too strong in 6 of 14, with the right sign in 10 of 11 changes over 0.1 eV. Lone atoms' binding, nearly all on metals, had a median error of 26% (0.53 eV; always guessing the measured median gives 15%), too strong in 21 of 26, with the right sign in 48 of 62 changes over 0.1 eV. Whether the flat cluster of six is the lower gave the observed wetting in 50 of 59 pairs, and wrongly said 'wets' in 9 and 'does not wet' in 0, while guessing that metals alone are wetted gets 50. No nitride, silica or passivated face was among these. A search of twice the effort from another seed, on 25 random pairs of this sort, ended over 0.1 eV lower for 8 of 129 structures and as much higher for 1 (by at most 1.2 eV, or 11% of that one's binding against free atoms). It found 6 forms that the first hadn't, and missed 3. With a denser mesh (and a metal one layer thicker) or a wider sheet, the binding per atom of 12 clusters of four against free atoms moved by at most 0.09 eV (2%). Heaped less flat moved by at most 0.11 eV (10% of its mean size), but for one case whose new search missed the lowest heap, by 2.0 eV.", "energies_eV": {"heaped less flat, for the whole cluster (positive if flat is lower)": {"r²SCAN+rVV10": 2.8, "RPBE": 2.65, "PBEsol": 2.61}, "binding per atom, against lone adatoms": {"r²SCAN+rVV10": 0.24, "RPBE": 0.16, "PBEsol": 0.28}, "binding of the last atom, against a lone adatom": {"r²SCAN+rVV10": 0.43, "RPBE": 0.32, "PBEsol": 0.47}, "energy per atom over the bulk metal": {"r²SCAN+rVV10": -0.09, "RPBE": -0.32, "PBEsol": -0.04}, "binding per atom, against free atoms": {"r²SCAN+rVV10": 7.66, "RPBE": 6.85, "PBEsol": 8.42}, "binding against two clusters, of 3 and 2 atoms": {"r²SCAN+rVV10": 0.77, "RPBE": 0.63, "PBEsol": 0.78}}, "agreement_on_the_sign": {"heaped less flat, for the whole cluster (positive if flat is lower)": "all 3 methods agree", "binding per atom, against lone adatoms": "all 3 methods agree"}, "structures_in_r²SCAN+rVV10": {"surface_cell_ang": [[10.89, -7.7], [7.26, 10.27]], "flat": {"shape": "a line", "raised_atoms": 0, "distances_between_neighbours_ang": [2.74, 2.74, 2.74, 2.74], "each_atom's_nearest_in_the_slab_ang": ["Mo 2.43, Mo 2.49, Mo 2.76, Mo 2.79", "Mo 2.46, Mo 2.49, Mo 2.76, Mo 2.78", "Mo 2.47, Mo 2.47, Mo 2.80, Mo 2.80", "Mo 2.46, Mo 2.49, Mo 2.76, Mo 2.78", "Mo 2.43, Mo 2.49, Mo 2.76, Mo 2.79"], "heights_over_the_clean_slab's_highest_atom_but_H_ang": [1.84, 1.85, 1.86, 1.85, 1.84], "largest_move_of_a_slab_atom_but_H_ang": 0.21, "bader_charge_e": -3.74, "atoms'_Hirshfeld_moments_muB": [0.0, 0.0, 0.0, 0.0, 0.0], "moment_of_the_cell_muB": 0.0, "work_function_eV": 4.56, "binding_within_the_cluster_lifted_off_and_frozen_eV": 9.71, "binding_of_that_frozen_cluster_to_the_slab_eV": 28.6, "distance_to_its_periodic_image_ang": 7.6, "atoms_from_its_middle_ang": ["Ir -1.76 5.19 -0.01", "Ir -0.94 2.57 0.00", "Ir 0.00 0.00 0.01", "Ir 0.94 -2.57 0.00", "Ir 1.76 -5.19 -0.01"], "nearest_slab_atoms_ang": ["Mo 0.85 -6.54 -1.80", "Mo -0.85 6.55 -1.80", "Mo 1.86 -1.11 -1.75", "Mo -1.86 1.11 -1.75", "Mo -0.92 -1.46 -1.74", "Mo 0.92 1.47 -1.74", "Mo -0.05 -4.01 -1.77", "Mo 0.05 4.01 -1.77", "Mo -2.75 3.71 -1.75", "Mo 2.75 -3.71 -1.75", "Mo 3.57 -6.34 -1.75", "Mo -3.57 6.34 -1.75"]}, "heaped": {"shape": "three-dimensional", "raised_atoms": 1, "distances_between_neighbours_ang": [2.53, 2.53, 2.65, 2.65, 2.67, 2.67, 2.67, 2.67], "each_atom's_nearest_in_the_slab_ang": ["Mo 2.50, Mo 2.50, Mo 2.67", "Mo 2.42, Mo 2.52", "Mo 3.55", "Mo 2.42, Mo 2.52", "Mo 2.50, Mo 2.50, Mo 2.67"], "heights_over_the_clean_slab's_highest_atom_but_H_ang": [1.9, 1.88, 3.66, 1.88, 1.9], "largest_move_of_a_slab_atom_but_H_ang": 0.23, "bader_charge_e": -2.69, "atoms'_Hirshfeld_moments_muB": [0.0, 0.0, 0.0, 0.0, 0.0], "moment_of_the_cell_muB": 0.0, "work_function_eV": 4.74, "binding_within_the_cluster_lifted_off_and_frozen_eV": 16.27, "binding_of_that_frozen_cluster_to_the_slab_eV": 19.25, "distance_to_its_periodic_image_ang": 9.0, "atoms_from_its_middle_ang": ["Ir -1.61 1.14 -0.34", "Ir 1.04 1.46 -0.36", "Ir 0.00 0.00 1.42", "Ir -1.04 -1.46 -0.36", "Ir 1.61 -1.14 -0.34"], "nearest_slab_atoms_ang": ["Mo -1.92 -2.71 -2.24", "Mo 1.92 2.71 -2.24", "Mo 0.83 -2.69 -2.15", "Mo 2.81 0.11 -2.15", "Mo -2.81 -0.11 -2.15", "Mo -0.83 2.69 -2.15", "Mo 0.00 0.00 -2.13", "Mo 3.49 -2.47 -2.08", "Mo -3.49 2.47 -2.08"]}}, "lone_adatom": {"binding_against_the_free_atom_eV": {"r²SCAN+rVV10": 7.42, "RPBE": 6.69, "PBEsol": 8.13}, "in_r²SCAN+rVV10": {"each_atom's_nearest_in_the_slab_ang": ["Mo 2.42, Mo 2.42"], "heights_over_the_clean_slab's_highest_atom_but_H_ang": [1.81], "largest_move_of_a_slab_atom_but_H_ang": 0.11, "bader_charge_e": -0.86, "atoms'_Hirshfeld_moments_muB": [0.0], "moment_of_the_cell_muB": 0.0, "work_function_eV": 4.63}}, "free_atom's_unpaired_electrons": {"r²SCAN+rVV10": 3.0, "RPBE": 3.0, "PBEsol": 3.0}, "bulk_metal_cohesive_energy_eV": {"r²SCAN+rVV10": 7.58, "RPBE": 6.53, "PBEsol": 8.38}, "clean_slab_in_r²SCAN+rVV10": {"work_function_eV": 4.75}, "other_runs": "Those of the lone adatom, the clean slab and the other references are in this pair's record of two atoms, and each smaller cluster's in its own.", "run_times": ["search for a cluster's structures on the learned potential PET-MAD-S v1.6.0 (101 atoms): 383 s on 8 vCPUs (AMD EPYC).", "search for a cluster's structures on the learned potential PET-OMat-S v1.0.0 (101 atoms): 711 s on 8 vCPUs (AMD EPYC).", "r²SCAN+rVV10 points of a first look at a cluster (first steps chosen on PET-MAD-S v1.6.0, corrected to them), in the DFT code, 5 runs (101 atoms): 279 to 551 s each on 16 vCPUs (AMD EPYC, Intel Xeon).", "r²SCAN+rVV10 points of a first look at a cluster (first steps chosen on PET-OMat-S v1.0.0, corrected to them), in the DFT code, 6 runs (101 atoms): 258 to 552 s each on 16 vCPUs (AMD EPYC, Intel Xeon).", "r²SCAN+rVV10 points that relax a cluster (first steps chosen on PET-MAD-S v1.6.0, corrected to them), in the DFT code, 3 runs (101 atoms): 157 to 457 s each on 8 vCPUs (AMD EPYC, Intel Xeon).", "r²SCAN+rVV10 points that relax a cluster (first steps chosen on PET-OMat-S v1.0.0, corrected to them), in the DFT code (101 atoms): 598 s on 8 vCPUs (Intel Xeon).", "r²SCAN+rVV10 points that relax a cluster (first steps chosen on PET-MAD-S v1.6.0, corrected to them), in the DFT code (101 atoms): 1,115 s on 16 vCPUs (Intel Xeon).", "r²SCAN+rVV10 points that relax a cluster, with the search for lower states (first steps chosen on PET-MAD-S v1.6.0, corrected to them), in the DFT code, 3 runs (101 atoms): 1,026 to 1,623 s each on 32 vCPUs (AMD EPYC, Intel Xeon).", "RPBE points that relax a cluster, with the search for lower states (first steps chosen on PET-MAD-S v1.6.0, corrected to them), in the DFT code, 2 runs (101 atoms): 179 to 314 s each on 32 vCPUs (AMD EPYC, Intel Xeon).", "PBEsol points that relax a cluster, with the search for lower states (first steps chosen on PET-MAD-S v1.6.0, corrected to them), in the DFT code, 2 runs (101 atoms): 329 to 354 s each on 32 vCPUs (AMD EPYC, Intel Xeon).", "r²SCAN+rVV10 single points of a cluster lifted off its slab, with the search for lower states, in the DFT code, 2 runs (5 atoms): 655 to 1,024 s each on 8 vCPUs (Intel Xeon)."]}